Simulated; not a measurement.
{"title": "Electromigration barriers: the Si vacancy in TiSi2", "crystal": {"formula": "TiSi2", "structure": "C54", "space group": "Fddd (70)", "r²SCAN conventional cell's edges in Å, and its angles": [4.779, 8.228, 8.522, 90.0, 90.0, 90.0]}, "method": "Plane-wave PAW DFT in our DFT code, in a periodic cell of 96 sites, at the perfect crystal's lattice at 0 K, with no spin–orbit coupling or zero-point energy. The learned potential PET-MAD proposed the starting structures, and gives none of the values. Structures and vibrations are r²SCAN's, without spin, with 0.25 eV of Gaussian smearing and k-points about 0.25 Å⁻¹ apart. Energies are single points on an interpolated mesh that is three times as fine, extrapolated from 0.15 eV of smearing to none, each with a search for lower electronic and magnetic states at 0.38 Å⁻¹. PBEsol and RPBE take those structures, scaled to their own volumes of the crystal. The smooth cutoff's middle is 360 eV in r²SCAN and 360 eV in the others. Each energy is corrected to zero pressure, by r²SCAN's stress and bulk modulus. The vibrations of the saddle of hop 1 were run separately, in 3 minutes on an H100, and aren't among its listed runs.", "lab_check": "This method missed its lab check. The main method differed from the measured values of 12 energies of vacancies' formation and migration by 12% on average; 5 elements' activation energies of self-diffusion by 3% on average; 5 elements' diffusion coefficients at high temperatures by a factor of 6.9 on average (all too low); 7 tracers' activation energies in compounds by 27% on average (5 too high); and 4 tracers' diffusion coefficients in compounds by a factor of 110 on average (all too low). Those are in Al, Co, Cu, Mo, MoSi2, Ni2Si, Ni3Al, NiAl, TiAl and W, and we found no firm value for Ru, Rh or Ir. Only the compounds' tracers were outside our limits. Compounds were taken as exactly stoichiometric, though a slight excess of one element can move their energies by more than these misses.", "our_tests": "In r²SCAN, in five or six crystals of high symmetry, cells of over twice the size moved 24 single defects' formation energies by 2% on average (0.13 eV at most), and 10 vacancies' barriers by 2% (0.08 eV). One of those cells' 9 searches for an interstitial missed its lowest form, by 0.2 eV. Denser k-points moved such energies by under 1% on average, and prefactors by up to threefold. A second search, on another potential, repeated 20 of 20 defects' barriers, and VASP's single points differed on 13 by under 1% on average (0.04 eV at most). A search can still miss a lower form or route. ", "about": "As this defect travels it carries 1 Si atom the other way. A migration barrier is the highest saddle of the lowest route found on which the defect advances without end, over the lowest form that has the same atoms, which needn't lie on that route. How much it carries depends on its number too, so the activation energy adds its formation energy, with atoms taken from or given to the bulk. That is an effective energy at 300 °C, with the chemical potentials that the bulk's single defects set at the exact composition. Rates are from classical harmonic transition-state theory, with the forms in equilibrium with each other, and are poor for barriers under about 0.15 eV. All methods use r²SCAN's vibrations of all the free atoms, in which any mode under 1.0 THz counts as that, but for a saddle's unstable one. Diffusion is that of a walk on the listed hops. A hop with no prefactor of its own takes that of r²SCAN's limiting one, and a form with no vibrations of its own takes the entropy of r²SCAN's lowest. The walk's count of parallel paths can be threefold off. The temperatures stand for a working chip, an accelerated test and the hottest step in making its wiring, at zero pressure. The current's force isn't calculated here. Lengths are in Å, volumes in Å³, charges in e and moments in μB. Bader charges are rough, and are left out where the program found their basins unstable.", "search": {"about": "The potential tried hops of near atoms of either element into an empty site, and of two in a chain where one alone fell back. The defect had to stay within about 5 Å across, with at most three further misplaced atoms or empty sites. It sought no saddle over 7 eV. r²SCAN screened the likely hops by single points, and refined the lowest routes by climbing-image elastic bands.", "on the potential": {"forms": 22, "elastic bands": 16}, "in r²SCAN": {"single points": 4, "relaxations": 1, "elastic bands": 3}}, "effective formation energy of its lowest form, eV": {"r²SCAN": 2.46, "PBEsol": 2.73, "RPBE": 2.33, "spread": "0.39 eV, or 16% of their mean size"}, "supercell": [[0.0, 8.2276, 8.5219], [0.0, -8.2276, 8.5219], [9.5573, -8.2276, 0.0]], "perfect crystal, in r²SCAN": {"Si": {"mean Bader charge": -0.62, "mean Bader volume": 16.1}, "Ti": {"mean Bader charge": 1.25, "mean Bader volume": 9.7}}, "forms, with energies over each method's lowest": [{"form": 1, "energy, eV": {"r²SCAN": 0.0, "PBEsol": 0.0, "RPBE": 0.0}, "in r²SCAN": {"parts": [{"part": "Si vacancy", "neighbours": {"Ti": "2 at 2.53, 2 at 2.75, 1 at 2.80", "Si": "2 at 2.53, 1 at 2.60, 2 at 2.71"}, "neighbours in the perfect cell": {"Si": "2 at 2.52, 1 at 2.67, 2 at 2.79", "Ti": "2 at 2.55, 2 at 2.74, 1 at 2.78"}, "neighbours' mean Bader charges": {"Ti": 1.26, "Si": -0.69}}], "structure": {"elements, in order": "Si63Ti32", "positions": [[8.3625, -4.9063, 6.3914], [0.0042, 1.3228, 8.5389], [0.0006, 6.8877, 8.5165], [8.3569, -11.6188, 10.6526], [8.3588, -8.9479, 10.6639], [-0.0013, -2.7855, 12.7818], [0.0065, 2.7776, 12.7863], [5.9765, -3.4021, 6.3949], [5.9734, -0.7232, 6.39], [7.1692, -2.7855, 8.5229], [7.1615, -13.6776, 8.5185], [5.9774, -7.5041, 10.6466], [5.9806, -4.8342, 10.6452], [7.1688, -6.8918, 12.7844], [7.1894, -9.5241, 4.277], [8.3683, -3.3911, 10.6521], [8.3664, -8.948, 2.119], [0.0008, -2.7773, 4.2601], [-0.0289, 2.7396, 4.2866], [8.3626, -7.5105, 14.9133], [8.3625, -13.0816, 6.3914], [-0.001, -6.8918, 8.5204], [-0.0214, -1.2965, 8.506], [1.1905, 0.7236, 2.1364], [1.1872, -4.8343, 10.6596], [2.3931, 1.3357, 4.2615], [2.3835, -1.3389, 12.7835], [1.1921, -3.3878, 6.3906], [1.1304, -0.6785, 6.4056], [2.3854, -2.7791, 8.52], [2.3898, 2.7709, 8.5229], [3.5846, 0.7176, 6.3913], [3.5947, -4.8264, 14.9146], [4.7802, 1.3355, 8.5227], [4.7963, -9.5571, 8.5129], [3.5839, -3.3989, 10.6524], [3.584, -0.7198, 10.6524], [4.7824, -2.779, 12.7847], [4.7783, -5.4566, 4.26], [5.9825, 0.7305, 10.6608], [5.9701, -4.832, 2.1322], [7.1641, -6.905, 4.2447], [7.1672, -9.5675, 12.7882], [5.9758, -3.3877, 14.9141], [6.0378, -8.9058, 6.3772], [7.167, -11.0047, 8.5227], [7.1967, -5.4879, 8.4963], [1.1914, 4.8254, 6.3879], [1.1945, -0.7233, 14.9147], [2.3948, 5.4558, 8.5169], [2.386, -5.4444, 8.5237], [1.1857, 0.7303, 10.6442], [1.1978, 3.3956, 10.6507], [2.3879, 1.3355, 12.7822], [2.3717, -1.3296, 4.2699], [3.584, -3.3879, 2.1305], [3.584, -8.952, 10.6523], [4.7731, -2.7718, 4.2659], [4.7819, -5.4444, 12.781], [3.5833, -7.51, 6.3916], [3.5732, -4.8264, 6.3902], [4.7747, -6.8918, 8.5214], [4.7844, -1.3388, 8.5213], [1.1932, -2.0567, 2.1296], [0.0024, 4.1093, 8.516], [1.1952, -6.1736, 6.3914], [0.0014, 0.0017, 12.789], [8.3602, -6.1634, 2.1169], [7.1664, 0.0017, 8.5157], [8.3626, -10.3066, 6.3915], [7.1725, -4.1159, 12.7852], [1.2112, 2.0549, 6.3954], [-0.0168, 0.0221, 4.264], [1.1884, -2.0531, 10.6452], [-0.0047, -4.116, 8.5196], [3.5957, -2.048, 14.9122], [2.3879, -4.1206, 12.7861], [3.584, 2.0626, 10.6524], [2.3986, -0.006, 8.5242], [5.9746, -10.2843, 10.6533], [4.7756, -4.1123, 0.0014], [5.9566, -6.1724, 6.3877], [4.7694, -8.2335, 4.2588], [8.3626, -2.0703, 6.3914], [7.1655, -4.1183, 4.2668], [8.365, -6.1633, 10.6661], [7.1849, -8.2052, 8.5188], [3.5839, -6.1725, 10.6524], [2.3876, -8.2239, 8.5232], [3.5722, -2.0481, 6.3926], [2.3923, -4.1124, 4.2595], [5.9727, -6.1735, 14.9134], [4.7803, 0.0036, 4.2596], [5.9795, -2.0531, 10.6596], [4.78, -4.1204, 8.5187]]}}}], "hops, with energies likewise": [{"hop": 1, "from form": 1, "to form": 1, "moves": ["Si goes 2.53 Å along about ⟨010⟩, from Si's site to Si's site"], "saddle, eV": {"r²SCAN": 0.26, "PBEsol": 0.34, "RPBE": 0.27}, "r²SCAN Vineyard prefactor from form 1, THz": 4.7}, {"hop": 2, "from form": 1, "to form": 1, "moves": ["Si goes 2.64 Å, from Si's site to Si's site"], "saddle, eV": {"r²SCAN": 0.41, "PBEsol": 0.5, "RPBE": 0.42}, "r²SCAN Vineyard prefactor from form 1, THz": 2.4}, {"hop": 3, "from form": 1, "to form": 1, "moves": ["Si goes 2.55 Å, from Si's site to Si's site"], "saddle, eV": {"r²SCAN": 0.75, "PBEsol": 0.74, "RPBE": 0.67}, "r²SCAN Vineyard prefactor from form 1, THz": 11.0}], "directions": {"along a": {"the hops in one period of r²SCAN's route, each in some orientation and sense": [2, 2], "limiting hop": {"r²SCAN": 2, "PBEsol": 2, "RPBE": 2}, "migration barrier, eV": {"r²SCAN": 0.41, "PBEsol": 0.5, "RPBE": 0.42, "spread": "0.09 eV, or 21% of their mean size"}, "activation energy, with its formation, eV": {"r²SCAN": 2.87, "PBEsol": 3.22, "RPBE": 2.76, "spread": "0.47 eV, or 16% of their mean size"}, "r²SCAN migration volume": 3.1, "rates": {"r²SCAN unstable mode, i THz": 1.5, "r²SCAN Vineyard prefactor from form 1, in the fixed cell, THz": 2.4, "prefactor with thermal expansion, as used, THz": 7.5, "log10 of the passages over one such saddle each way, per second, over the number of defects in the lowest form": {"100 °C": {"r²SCAN": 7.4, "PBEsol": 6.2, "RPBE": 7.1, "spread": 1.2}, "300 °C": {"r²SCAN": 9.3, "PBEsol": 8.5, "RPBE": 9.1, "spread": 0.8}, "400 °C": {"r²SCAN": 9.8, "PBEsol": 9.2, "RPBE": 9.7, "spread": 0.6}}}, "log10 of the defect's own diffusion coefficient at 300 °C, in cm²/s": {"r²SCAN": -5.9, "PBEsol": -6.7, "RPBE": -6.1}, "limiting saddle, in r²SCAN": {"moving atoms": [{"element": "Si", "off the straight line": 0.38, "neighbours": {"Si": "1 at 2.30, 1 at 2.38", "Ti": "1 at 2.50, 1 at 2.52, 1 at 2.54, 1 at 2.74"}, "Bader charge": -0.74, "Bader volume": 19.5}], "structure": {"elements, in order": "Si63Ti32", "positions": [[8.3648, -4.8644, 6.3827], [0.0294, 1.4599, 8.5676], [0.0047, 6.8912, 8.5118], [8.3583, -11.6285, 10.6492], [8.3609, -8.934, 10.6528], [-0.0034, -2.785, 12.782], [0.0058, 2.7841, 12.7784], [5.9844, -3.3985, 6.3839], [5.971, -0.7218, 6.3871], [7.1729, -2.7883, 8.5175], [7.153, -13.692, 8.5088], [5.9789, -7.5155, 10.6323], [5.9788, -4.8382, 10.6386], [7.1681, -6.8961, 12.7792], [7.1853, -9.5392, 4.2697], [8.3729, -3.3904, 10.6514], [8.3697, -8.9544, 2.1234], [0.0171, -2.7498, 4.2764], [-0.0219, 2.744, 4.2779], [8.364, -7.5121, 14.9085], [8.3544, -13.0935, 6.3809], [0.0011, -6.8963, 8.5121], [-0.045, -1.4924, 8.6076], [1.1901, 0.7219, 2.1285], [1.1908, -4.8434, 10.654], [2.3758, 1.3146, 4.2704], [2.3936, -1.3304, 12.7867], [1.1909, -3.3734, 6.3856], [0.2497, -0.1121, 6.7877], [2.3747, -2.7494, 8.4948], [2.4155, 2.778, 8.5283], [3.5348, 0.6776, 6.3865], [3.6044, -4.8195, 14.9056], [4.7677, 1.3273, 8.5081], [4.7994, -9.5514, 8.5104], [3.5835, -3.4014, 10.6414], [3.5869, -0.7208, 10.6436], [4.7819, -2.7841, 12.7761], [4.781, -5.4591, 4.2508], [5.9823, 0.7267, 10.6517], [5.9706, -4.8391, 2.1263], [7.1638, -6.9031, 4.2347], [7.1689, -9.5711, 12.783], [5.9608, -3.4041, 14.9024], [6.033, -8.9042, 6.375], [7.1451, -11.0195, 8.5248], [7.1921, -5.487, 8.484], [1.2057, 4.8698, 6.3833], [1.1969, -0.7124, 14.9111], [2.4093, 5.4619, 8.5109], [2.3902, -5.4404, 8.5182], [1.1933, 0.7084, 10.6407], [1.2061, 3.3966, 10.6493], [2.3897, 1.3429, 12.7806], [2.374, -1.3171, 4.2486], [3.5884, -3.3923, 2.1271], [3.5741, -8.9641, 10.6589], [4.7751, -2.7656, 4.2529], [4.7775, -5.4456, 12.7739], [3.5867, -7.507, 6.3861], [3.5759, -4.8308, 6.3833], [4.7835, -6.8956, 8.5138], [4.7812, -1.3379, 8.5188], [1.195, -2.0648, 2.1144], [0.0129, 4.1288, 8.5051], [1.1948, -6.16, 6.3867], [0.0026, 0.0011, 12.7805], [8.3637, -6.1655, 2.1116], [7.1707, -0.0037, 8.5139], [8.3203, -10.3573, 6.3899], [7.1694, -4.119, 12.7756], [1.2438, 2.1452, 6.3889], [-0.0118, 0.0085, 4.2807], [1.2061, -2.068, 10.672], [-0.0084, -4.1377, 8.5065], [3.6011, -2.0418, 14.909], [2.3899, -4.1116, 12.7793], [3.5884, 2.0578, 10.6491], [2.3732, -0.0177, 8.5213], [5.9755, -10.2909, 10.6491], [4.7813, -4.1129, 0.0], [5.9506, -6.1602, 6.3759], [4.774, -8.234, 4.2534], [8.365, -2.0677, 6.3874], [7.1649, -4.1201, 4.2567], [8.3617, -6.1649, 10.6612], [7.2075, -8.2151, 8.5], [3.582, -6.1792, 10.6484], [2.393, -8.2256, 8.5169], [3.6074, -2.07, 6.3814], [2.3925, -4.1031, 4.2603], [5.9636, -6.1855, 14.9052], [4.7827, 0.0056, 4.2549], [5.9812, -2.0578, 10.6506], [4.7816, -4.1158, 8.5055]]}}}, "along b": {"the hops in one period of r²SCAN's route, each in some orientation and sense": [2, 1], "limiting hop": {"r²SCAN": 2, "PBEsol": 2, "RPBE": 2}, "energies and rates": "the same as along a", "log10 of the defect's own diffusion coefficient at 300 °C, in cm²/s": {"r²SCAN": -5.5, "PBEsol": -6.3, "RPBE": -5.7}}, "along c": {"the hops in one period of r²SCAN's route, each in some orientation and sense": [3, 3], "limiting hop": {"r²SCAN": 3, "PBEsol": 3, "RPBE": 3}, "migration barrier, eV": {"r²SCAN": 0.75, "PBEsol": 0.74, "RPBE": 0.67, "spread": "0.08 eV, or 11% of their mean size"}, "activation energy, with its formation, eV": {"r²SCAN": 3.21, "PBEsol": 3.47, "RPBE": 3.0, "spread": "0.47 eV, or 14% of their mean size"}, "r²SCAN migration volume": 1.7, "rates": {"r²SCAN unstable mode, i THz": 3.4, "r²SCAN Vineyard prefactor from form 1, in the fixed cell, THz": 11.0, "prefactor with thermal expansion, as used, THz": 20.0, "log10 of the passages over one such saddle each way, per second, over the number of defects in the lowest form": {"100 °C": {"r²SCAN": 3.2, "PBEsol": 3.3, "RPBE": 4.2, "spread": 1.0}, "300 °C": {"r²SCAN": 6.7, "PBEsol": 6.8, "RPBE": 7.4, "spread": 0.7}, "400 °C": {"r²SCAN": 7.7, "PBEsol": 7.7, "RPBE": 8.3, "spread": 0.6}}}, "log10 of the defect's own diffusion coefficient at 300 °C, in cm²/s": {"r²SCAN": -8.7, "PBEsol": -8.6, "RPBE": -7.9}, "limiting saddle, in r²SCAN": {"moving atoms": [{"element": "Si", "off the straight line": 0.0, "neighbours": {"Ti": "2 at 2.44", "Si": "2 at 2.62, 2 at 2.65"}, "Bader charge": -0.48, "Bader volume": 19.1}], "structure": {"elements, in order": "Si63Ti32", "positions": [[8.3977, -4.8896, 6.3541], [-0.5972, 1.0283, 7.4567], [0.0, 6.8963, 8.5204], [8.3615, -11.6238, 10.6551], [8.3675, -8.9356, 10.6687], [0.0011, -2.7745, 12.7801], [-0.0079, 2.78, 12.7788], [5.9741, -3.3987, 6.3912], [5.9798, -0.7256, 6.3952], [7.1689, -2.7864, 8.5244], [7.1651, -13.6788, 8.5186], [5.9491, -7.5033, 10.674], [5.9927, -4.8426, 10.6494], [7.175, -6.8921, 12.7723], [7.1857, -9.5087, 4.295], [8.3763, -3.4026, 10.6458], [8.3705, -8.9507, 2.1346], [-0.0137, -2.7681, 4.2675], [-0.005, 2.7648, 4.2446], [8.3602, -7.5055, 14.9161], [8.3627, -13.067, 6.3929], [0.0023, -6.8929, 8.5191], [-0.0351, -1.2811, 8.5593], [1.1876, 0.7214, 2.141], [1.1958, -4.8251, 10.6446], [2.4135, 1.3325, 4.2392], [2.3896, -1.339, 12.7822], [1.1937, -3.3843, 6.3889], [1.166, -0.6581, 6.4134], [2.3885, -2.772, 8.5221], [2.3681, 2.758, 8.5094], [3.5922, 0.7316, 6.3907], [3.6111, -4.8169, 14.9066], [4.782, 1.3326, 8.5172], [4.7515, -9.5814, 8.5286], [3.5985, -3.3939, 10.6495], [3.5866, -0.7104, 10.6533], [4.7881, -2.778, 12.7872], [4.776, -5.4603, 4.2599], [5.9829, 0.726, 10.6616], [5.973, -4.8318, 2.1311], [7.155, -6.899, 4.2264], [7.1667, -9.5732, 12.7906], [5.9786, -3.3858, 14.9196], [5.9945, -8.9287, 6.4039], [7.1624, -11.0115, 8.5348], [7.1967, -5.5128, 8.4998], [1.2001, 4.8408, 6.3785], [1.1975, -0.7196, 14.9166], [2.384, 5.4427, 8.5156], [2.3828, -5.4451, 8.518], [1.2076, 0.7283, 10.687], [1.1769, 3.338, 10.6183], [2.3797, 1.3309, 12.7737], [2.3699, -1.3281, 4.2638], [3.5745, -3.3927, 2.1261], [3.5743, -8.9527, 10.6572], [4.7641, -2.7768, 4.2638], [4.7883, -5.4456, 12.778], [3.5806, -7.5033, 6.3961], [3.5712, -4.8306, 6.3867], [4.7704, -6.9023, 8.5226], [4.7914, -1.3401, 8.5266], [1.1887, -2.0606, 2.1301], [0.0024, 4.0953, 8.4997], [1.1931, -6.1706, 6.39], [-0.0001, -0.0022, 12.804], [8.3627, -6.1685, 2.1093], [7.1695, -0.0001, 8.5233], [8.3602, -10.266, 6.4136], [7.1739, -4.1101, 12.7832], [1.2772, 2.1089, 6.3201], [-0.022, 0.0444, 4.2893], [1.1947, -2.0483, 10.6486], [-0.0031, -4.1012, 8.5165], [3.5919, -2.048, 14.9109], [2.3987, -4.115, 12.7735], [3.5917, 2.0638, 10.6468], [2.3936, 0.0124, 8.5323], [5.9638, -10.2834, 10.6617], [4.7707, -4.1227, 0.0024], [5.9689, -6.1831, 6.381], [4.7709, -8.2345, 4.2665], [8.3657, -2.0696, 6.3968], [7.1679, -4.1224, 4.2647], [8.3847, -6.2152, 10.624], [7.0854, -8.2796, 8.5932], [3.5874, -6.1668, 10.6423], [2.3791, -8.227, 8.5252], [3.5755, -2.0401, 6.3973], [2.3755, -4.1194, 4.2475], [5.9835, -6.1713, 14.91], [4.7752, -0.0039, 4.271], [5.9871, -2.0513, 10.6658], [4.7871, -4.1306, 8.516]]}}}}, "for reference, copper's vacancy, calculated alike": {"migration barrier, eV": {"r²SCAN": 0.81, "PBEsol": 0.82, "RPBE": 0.69}, "activation energy, with its formation, eV": {"r²SCAN": 1.96, "PBEsol": 2.07, "RPBE": 1.68}}, "run_times": ["r²SCAN relaxation of the crystal, and its stresses in each functional, in our DFT code (6 atoms): 114 s on 16 vCPUs (AMD EPYC).", "r²SCAN relaxation in our DFT code, 2 runs (95 to 96 atoms): 7 to 11 s each on one H200.", "r²SCAN single point, with a search for lower electronic states, in our DFT code, 5 runs (95 to 96 atoms): 14 to 23 s each on one H200.", "PBEsol single point, with a search for lower electronic states, in our DFT code, 5 runs (95 to 96 atoms): 13 to 28 s each on one H200.", "RPBE single point, with a search for lower electronic states, in our DFT code, 5 runs (95 to 96 atoms): 13 to 20 s each on one H200.", "r²SCAN vibrations in our DFT code, 5 runs (95 to 96 atoms): 12 to 487 s each on one H200.", "search for forms and paths on a learned potential (95 atoms): 224 s on 16 vCPUs (Intel Xeon).", "r²SCAN single points on proposed structures in our DFT code (95 atoms): 85 s on 16 vCPUs (AMD EPYC).", "r²SCAN climbing-image elastic band in our DFT code, 3 runs (95 atoms): 244 to 307 s each on 16 vCPUs (AMD EPYC)."]}